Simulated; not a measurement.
{"material": "Pm-3m TmMg(110) on Fm-3m Cs₂ZrCl₆(110)", "family": "metals on semiconductors and insulators", "design": {"substrate": "Cs2ZrCl6", "film": "TmMg", "fit": 1}, "method": "One abrupt interface between two stoichiometric slabs in vacuum, at 0 K, with the film strained to the substrate. Indices are on the axes of each space group's standard setting. Each crystal was relaxed beforehand in r²SCAN+rVV10 in VASP. The learned potential PET-MAD ranked its faces and endings, and with D3 chose the arrangement, and but for magnetic metals and some other magnets set the film's thinning and inner displacements and each slab's far face, which DFT holds as they are. r²SCAN+rVV10 in our DFT code (PAW, 480 eV, dipole correction) relaxed up to 6 Å on each side of the interface, and the same atoms of each slab alone, for up to three pairs of endings. The values are those of the pair with the highest work of separation less the cost of its two cuts, which is the potential's less what the bare slabs gain in DFT. Band edges are those of the unstrained bulk crystals in HSE06, plus any spin–orbit shift from r²SCAN in VASP, lined up by the atoms' potentials in each slab's middle, and followed to the interface along any field there.", "check_against_measurements": {"summary": "The barriers were compared with published measurements on 249 pairs, whatever face was measured and with a pair's two barriers related by its measured gap, and were 0.45 eV off for electrons and 0.53 for holes (root mean square), with the largest misses on wide gaps. Their differences between two substrates under one metal beat predicting none, though for electrons only narrowly without the gaps of over 5 eV, but those between two metals on one substrate didn't: they were 0.44 eV off against 0.38, though 70% of those measured at 0.2 eV or more had the right sign. The works were compared with those of 62 pairs, mostly from liquid drops on ceramics or glass and then raised by 28% (the median by which the solid metals' calculated surface energies exceed their liquids' measured surface tensions), and were 0.76 J/m² too high on average, most of all on nitrides, SiC and diamond, and their differences were worse than predicting none (1.04 against 0.54 J/m²). The dipole is unchecked. Where two metals' barriers were calculated to differ by 0.65 eV or more, the measured difference was typically a third of that, so a ranking of metals is the calculation's, and may not hold in real contacts. The 25 electron barriers that were calculated at 0.6 eV or less, with 1.5 eV or more for holes, were 0.5 eV too low on average. About a fifth of the library was added after this comparison: most of its magnets, ordered alloys and semimetals, every crystal of over 24 atoms, and those with Pr, Nd or a noble gas. Eleven electron barriers with those metals, seven of them Cr's, were then 0.77 eV off, or 0.43 without Cr on BN, which was 2.2 eV too low. Three more were stopped unfinished.", "properties": {"electron barrier": {"bar": "missed, with an error in a change of substrate of 0.63 eV, against a bar of 0.40 and 1.31 for predicting no change", "least_change_taken_as_resolved": "0.65 eV"}, "hole barrier": {"bar": "missed, with an error in a change of substrate of 0.80 eV, against a bar of 0.40 and 1.71 for predicting no change", "least_change_taken_as_resolved": "0.8 eV"}}, "failed": {"a barrier's change between two metals on one substrate": "an error of 0.44 eV, against a bar of 0.40 and 0.38 for predicting no change", "work of separation": "an error in a change of 1.04 J/m², against a bar of 0.45 and 0.54 for predicting no change"}}, "known_limit": "Against measurements of liquid metals on crystals with a gap, this method's works of separation did worse than predicting no change. They are those of ideal, clean faces, and can be many times the measured ones, above all on diamond, SiC and nitrides. Where our DFT code holds a lanthanide's 4f shell in the core, it uses pslibrary's PAW files with an added f projector. That projector was set by agreement with VASP, so a repeat in VASP isn't wholly independent. Our DFT code often warns that a k-mesh, which is shifted off Γ, lacks the crystal's symmetry. For 107 bulk crystals with that warning, the HSE06 gaps were within 0.1 eV of VASP's. Its effect on the slabs is untested.", "warnings": ["The 4f electrons of Tm are held in the core, as for a trivalent atom, by pslibrary's PAW files with an added f projector that was set by agreement with VASP.", "Nothing tests how far the two crystals would react in time, or whether this interface could be grown. Other faces, endings or oxygen contents can give very different values."], "caution": "Some of these results are doubtful; see the notes after them.", "substrate": {"formula": "Cs2ZrCl6", "space_group": "Fm-3m", "lattice_lengths_A": [10.317, 10.317, 10.317], "face": "(110)", "cells_in_the_ending": 1, "outer_planes_before_relaxing": "Cl₂, Cs₂ZrCl₂ at 1.7 Å (the cut goes through a plane of Cl₄, and leaves it partly filled, with Cl₂)", "on_the_relaxed_bare_face": "each element's outermost atom lies at a depth of 0.0 Å for Cl, 1.6 Å for Zr and 1.8 Å for Cs", "hse06_gap_eV": 4.92, "r2scan_rvv10_gap_without_spin_orbit_coupling_eV": 4.04, "spin_orbit_coupling_included": true, "bare_ionisation_energy_eV": 8.16, "bare_electron_affinity_eV": 3.23}, "film": {"formula": "TmMg", "space_group": "Pm-3m", "lattice_lengths_A": [3.736, 3.736, 3.736], "face": "(110)", "cells_in_the_ending": 1, "outer_planes_before_relaxing": "TmMg, TmMg at 2.6 Å", "on_the_relaxed_bare_face": "each element's outermost atom lies at a depth of 0.0 Å for Mg and 0.5 Å for Tm", "note": "The lattice lengths are the unstrained crystal's, and the bare levels the strained film's.", "bare_work_function_eV": 3.91}, "fit": "4 cells of TmMg(110) on 1 of Cs₂ZrCl₆(110), with [001] along [1-10], in 75.3 Å² and 85 atoms; the film is strained by −2.4% and −2.4% in the plane and +1.1% along its normal", "values": {"electron_barrier_eV": 0.32, "hole_barrier_eV": 4.6, "work_of_separation_J_per_m2": 0.53, "shortest_distance_across_A": 2.6, "interface_dipole_eV": 0.35}, "standard_errors": {}, "definitions": {"electron_barrier_eV": "The substrate's conduction edge less the Fermi level.", "hole_barrier_eV": "The Fermi level less the substrate's valence edge.", "work_of_separation_J_per_m2": "The energy to part the interface into two relaxed slabs, with the film still strained.", "shortest_distance_across_A": "The shortest distance between an atom of the substrate and one of the film.", "interface_dipole_eV": "How far joining raises the film's levels against the substrate's, from where a common vacuum level puts them."}, "search": ["the learned potential PET-MAD, with D3's dispersion, relaxed 32 placings, and has a work of separation of 0.59 J/m² for this one", "Cs₂ZrCl₆ ends, before relaxing and in one cell of its face, in Cl₂, Cs₂ZrCl₂ at 1.7 Å (the cut goes through a plane of Cl₄, and leaves it partly filled, with Cl₂)", "TmMg ends, before relaxing and in one cell of its face, in TmMg, TmMg at 2.6 Å", "the potential has no spin, and was given Y in place of Tm"], "other_endings": [], "bonding": "shortest distance across 2.60 Å (Mg–Cl, the film's atom first); contacts within 1.17 times their covalent radii and 0.7 Å of both atoms' shortest: Mg–Cl 2.7 per nm² at 2.60 Å, Tm–Cl 8.0 per nm² at 2.69–2.98 Å, Tm–Zr 1.3 per nm² at 3.28 Å, Tm–Cs 1.3 per nm² at 4.15 Å, Mg–Cs 2.7 per nm² at 4.48–4.49 Å", "structure": {"cell_A": [[7.295, 0.0, 0.0], [0.0, 10.317, 0.0], [0.0, 0.0, 44.8]], "symbols": "Cl Cl Cs Cs Zr Cl Cl Cl Cl Cl Cl Cs Cs Zr Cl Cl Cl Cl Cl Cl Cs Cs Zr Cl Cl Cl Cl Cl Cl Cs Cs Zr Cl Cl Cl Cl Cl Cl Cs Cs Zr Cl Cl Cl Cl Tm Mg Tm Mg Tm Mg Tm Mg Tm Mg Tm Mg Tm Mg Tm Mg Tm Mg Tm Mg Tm Mg Tm Mg Tm Mg Tm Mg Tm Mg Tm Mg Tm Mg Tm Mg Tm Mg Tm Mg", "substrate_atoms": 45, "positions_from_the_learned_potential_A": [[5.49, 0.0, 6.91], [1.79, 10.31, 6.91], [3.65, 2.44, 8.74], [3.65, 7.87, 8.73], [7.29, 0.0, 8.56], [7.29, 7.84, 8.63], [7.29, 2.48, 8.63], [1.71, 10.32, 10.39], [5.58, 10.31, 10.39], [1.92, 5.16, 10.53], [5.38, 5.15, 10.53], [0.0, 7.76, 12.28], [0.0, 2.56, 12.28], [3.65, 5.16, 12.31], [3.64, 2.69, 12.32], [3.65, 7.63, 12.32], [5.4, 5.16, 14.05], [1.9, 5.16, 14.05], [5.55, 10.32, 14.2], [1.75, 10.32, 14.2], [3.65, 2.58, 15.95], [3.65, 7.74, 15.95], [0.0, 0.0, 15.95], [0.0, 7.84, 15.95], [0.0, 2.47, 15.95], [1.75, 0.0, 17.7], [5.55, 0.0, 17.7], [1.9, 5.16, 17.85], [5.4, 5.16, 17.85], [0.01, 7.8, 19.49], [0.01, 2.5, 19.53], [3.65, 5.17, 19.55], [3.65, 2.69, 19.62], [3.65, 7.64, 19.61], [5.41, 5.18, 21.37], [1.9, 5.18, 21.37], [5.62, 10.24, 21.75], [1.72, 10.22, 21.74], [3.66, 2.66, 23.04], [3.68, 7.73, 23.04], [0.04, 10.22, 23.57], [0.04, 7.67, 24.09], [0.04, 2.42, 23.87], [2.1, 0.14, 25.1], [5.28, 0.15, 25.11], [3.7, 1.29, 37.75], [5.52, 9.03, 37.89], [3.69, 9.04, 35.17], [5.52, 1.3, 35.08], [3.7, 1.3, 32.4], [5.52, 9.04, 32.4], [3.7, 9.01, 29.75], [5.59, 1.26, 29.56], [3.69, 1.22, 27.07], [5.65, 9.0, 27.26], [3.7, 6.45, 37.75], [5.52, 3.87, 37.89], [3.69, 3.88, 35.17], [5.52, 6.46, 35.08], [3.7, 6.46, 32.4], [5.52, 3.88, 32.4], [3.7, 3.88, 29.76], [5.64, 6.43, 29.62], [3.69, 6.47, 27.19], [5.39, 3.88, 27.04], [0.05, 1.29, 37.75], [1.87, 9.03, 37.89], [0.04, 9.04, 35.17], [1.88, 1.3, 35.08], [0.05, 1.3, 32.4], [1.88, 9.04, 32.4], [0.05, 9.02, 29.78], [1.81, 1.26, 29.56], [0.05, 1.4, 26.56], [1.74, 9.0, 27.27], [0.05, 6.45, 37.75], [1.87, 3.87, 37.89], [0.04, 3.88, 35.17], [1.88, 6.46, 35.08], [0.05, 6.46, 32.4], [1.88, 3.88, 32.4], [0.05, 3.83, 29.59], [1.76, 6.43, 29.62], [0.05, 6.38, 26.61], [2.0, 3.88, 27.04]], "relaxed_positions_A": [[5.49, 0.0, 6.91], [1.79, 10.31, 6.91], [3.65, 2.44, 8.74], [3.65, 7.87, 8.73], [7.29, 0.0, 8.56], [7.29, 7.84, 8.63], [7.29, 2.48, 8.63], [1.71, 10.32, 10.39], [5.58, 10.31, 10.39], [1.92, 5.16, 10.53], [5.38, 5.15, 10.53], [0.0, 7.76, 12.28], [0.0, 2.56, 12.28], [3.65, 5.16, 12.31], [3.64, 2.69, 12.32], [3.65, 7.63, 12.32], [5.4, 5.16, 14.05], [1.9, 5.16, 14.05], [5.55, 10.32, 14.2], [1.75, 10.32, 14.2], [3.65, 2.58, 15.95], [3.65, 7.74, 15.95], [0.0, 0.0, 15.95], [0.0, 7.84, 15.95], [0.0, 2.47, 15.95], [1.75, 0.0, 17.7], [5.55, 0.0, 17.7], [1.9, 5.16, 17.85], [5.4, 5.16, 17.85], [0.01, 7.8, 19.64], [0.01, 2.46, 19.71], [3.65, 5.17, 19.57], [3.65, 2.68, 19.58], [3.65, 7.65, 19.61], [5.42, 5.17, 21.35], [1.89, 5.17, 21.36], [5.62, 10.18, 21.79], [1.73, 10.18, 21.78], [3.67, 2.6, 23.0], [3.67, 7.69, 23.19], [0.03, 10.2, 23.66], [0.03, 7.61, 24.0], [0.04, 2.42, 23.85], [2.09, 0.27, 25.11], [5.28, 0.27, 25.11], [3.69, 1.28, 37.6], [5.51, 9.02, 37.74], [3.68, 9.03, 35.02], [5.51, 1.29, 34.93], [3.69, 1.29, 32.25], [5.51, 9.03, 32.25], [3.69, 8.98, 29.61], [5.55, 1.26, 29.53], [3.68, 1.22, 27.05], [5.56, 8.98, 27.13], [3.69, 6.44, 37.6], [5.51, 3.86, 37.74], [3.68, 3.87, 35.02], [5.51, 6.45, 34.93], [3.69, 6.45, 32.25], [5.51, 3.87, 32.25], [3.69, 3.87, 29.58], [5.63, 6.42, 29.54], [3.69, 6.41, 27.14], [5.49, 3.89, 26.9], [0.04, 1.28, 37.6], [1.86, 9.02, 37.74], [0.03, 9.03, 35.02], [1.86, 1.29, 34.93], [0.04, 1.29, 32.25], [1.86, 9.03, 32.25], [0.04, 9.05, 29.62], [1.82, 1.26, 29.53], [0.04, 1.31, 26.62], [1.82, 8.98, 27.13], [0.04, 6.44, 37.6], [1.86, 3.86, 37.74], [0.03, 3.87, 35.02], [1.86, 6.45, 34.93], [0.04, 6.45, 32.25], [1.86, 3.87, 32.25], [0.04, 3.82, 29.44], [1.74, 6.42, 29.54], [0.04, 6.48, 26.49], [1.89, 3.89, 26.9]], "largest_force_eV_per_A": 0.053}, "notes_on_the_results": {"warnings": ["Cs₂ZrCl₆'s bare levels, and so the dipole, are those of its partly filled plane, and may be far from a real surface's. So may the line-up, where the crystals hardly bond."]}, "run_times": ["structure search with the learned potential PET-MAD and D3 (85 atoms): 80 s on 16 vCPUs (AMD EPYC).", "r²SCAN+rVV10 potentials and edges of a bulk crystal in our DFT code (9 atoms): 8 s on 16 vCPUs (AMD EPYC).", "HSE06 band edges of a bulk crystal in our DFT code (9 atoms): 10 s on 16 vCPUs (AMD EPYC).", "r²SCAN+rVV10 relaxation of a slab in our DFT code, 3 runs (40 to 85 atoms): 29 to 367 s each on 16 vCPUs (AMD EPYC, Intel Xeon).", "r²SCAN+rVV10 single point of a slab in our DFT code, 3 runs (40 to 85 atoms): 43 to 461 s each on 16 vCPUs (AMD EPYC, Intel Xeon)."]}